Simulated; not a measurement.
{"series": "The size of Cd on a site of Si in crystals with a gap, at the charge 0", "what_changes": "the host", "about": "These values are gathered from the members' own records, and the series may have further members that aren't given here. A pair of members is compared in the methods that have both. The methods disagree on it if two put it in opposite orders, each by more than any stated margin, and it's otherwise too close to tell if one is within that margin. Signs are counted likewise. A percentage is null where the mean size is within the margin. Agreement between methods doesn't show that they're right.", "quantities": [{"quantity": "the relaxation volume, in Å³", "methods_and_checks": ["Plane-wave PAW DFT, from supercells' stresses, with each method on its own lattice. Against measurements, and as a share of their mean size, HSE06 missed the volumes of 12 dopants in Si, Ge, GaAs and diamond by 20% on average, the pressure shifts of 16 levels in Si, Ge, GaAs and InP by 19%, and the traceless dipoles of 6 defects in Si and diamond by 26%, with every clear sign right. Most of those levels' shifts are largely the band's own. No other host was checked, and so no oxide or nitride."], "members": [{"member": "4H-SiC", "HSE06": 10.2, "DD-r²SCAN": 10.3, "r²SCAN": 10.3}, {"member": "SiGe ordered as zinc blende", "HSE06": 12.0, "DD-r²SCAN": 11.5, "r²SCAN": 11.4}, {"member": "silicon", "HSE06": 10.6, "DD-r²SCAN": 10.2, "r²SCAN": 10.1}, {"member": "α-quartz", "note": "The search had doubts of its own about this state, such as a rearranged host or a poor fit to a point charge. This volume probably depends on the supercell."}, {"member": "β-Si3N4", "HSE06": 15.7, "DD-r²SCAN": 15.7, "r²SCAN": 15.3}]}]}